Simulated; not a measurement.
{"subject": "Diffusion of Si in place of Al, with one Al vacancy, along the Σ5 (310)[001] symmetric tilt boundary of CuAl2 (θ phase)", "series": ["Vacancies, alone or with a guest, diffusing along the Σ5 (310)[001] symmetric tilt boundary of CuAl2 (θ phase), in which the moving element changes", "Diffusion of Si in place of Al, with one Al vacancy, along grain boundaries of CuAl2 (θ phase), in which the boundary changes"], "method": "Plane-wave PAW r²SCAN, at a cutoff of 450 eV, with no spin–orbit coupling, zero-point energy, tunnelling or entropy. The periodic cell has 168 sites and one defect, 9.6 Å from its images. Its size is fixed, as are the atoms at its second boundary, 13.4 Å away. The perfect crystal's cell has 96 sites, and meshes that are about as dense. A learned potential proposed the defect's forms and the hops between them, some of several atoms at once, within about 4.5 Å of the boundary. An optimiser of ours then relaxed on r²SCAN's forces the forms that might be lowest, and the forms and saddles of the lowest routes, aiming at 0.03 eV/Å, on 4 k-points and with a Gaussian smearing of 0.25 eV. Those runs had no spin. It passed by those of the host's hops that the potential, corrected by the case's DFT results, put about 0.3 eV or more under their route's top. Hops in which atoms pass from site to site in a ring round the cell, or that take an antisite about half its width from the rest of the defect, were left out. Each relaxed hop was traced from end to end, in steps that move no atom by more than about 1 Å, so a short one may have no points but its ends and its top. No frequencies were calculated. Each energy is a single point on 23 k-points, with a search for lower electronic states, extrapolated from a smearing of 0.15 eV. There the program solves a few k-points and interpolates to the rest, and the search's trials take a coarser mesh. The other methods are such single points on r²SCAN's deciding structures, on 23 k-points, scaled to their own volume of CuAl2: PBEsol (360 eV, lengths × 1.0011) and RPBE (360 eV, lengths × 1.0199). Lengths, charges and moments are r²SCAN's. A route is a chain of hops that carries Si on without end, at least partly along the named direction, and its migration barrier is its highest point over that defect's lowest form. A guest and its vacancy or extra atom travel together, within about half the cell's width, so routes on which they part are left out. Of the host's atoms only Al was sent from site to site, so forms and routes with antisites weren't sought, though any that turned up count. They could raise or lower the barrier. Each migration barrier counts from the lowest state in its own cell, so where the boundary binds the mover it can have a higher one than the crystal and still carry more.", "known_errors": "In random cases without a gap, a second search, twice as hard and on another potential, changed the easiest direction's value by 0.03 eV on average (2% of the mean value), and by over 0.1 eV in 4 of 32, and the other direction's by 0.02 eV on average (1% of the mean value), and by over 0.1 eV in 3 of 32. In tests, mostly of metals' grain boundaries, a new search in a cell of about twice the area changed the easiest direction's value by 0.15 eV on average (8% of the mean value), and by over 0.1 eV in 7 of 12, and the other direction's by 0.13 eV on average (6% of the mean value), and by over 0.1 eV in 3 of 11. One ordered boundary or interface at 0 K isn't a real one, which is more disordered and has many routes. ", "lab_check": "Too few measurements could be compared to pass or fail our migration barriers in conducting compounds. The mean error of r²SCAN was 1.56 eV for 3 loosely measured activation energies of guests in films of TiN (205% of their size, with all of ours too high). Such measurements disagree widely, and a film may have open gaps between its grains.", "clean_boundary": {"method": "r²SCAN", "crystal": "θ phase", "sigma": 5, "disorientation_deg": 36.87, "energy_J_m2": 0.273, "excess_volume_A": 0.07, "work_of_separation_J_m2": 2.49, "roomiest_hole_radius_A": 1.96, "roomiest_hole_radius_in_the_bulk_A": 1.85, "repeat_in_coincidence_cells": 1, "found_by": "A search of 829 trials on interatomic potentials, ranked by the learned PET-MAD, varied the grains' slide, the boundary's number of atoms and its repeat, at the crystal's composition. r²SCAN relaxed the lowest candidates, and this is the lowest of those that ended soundly, or the simplest that ties with it."}, "in_the_perfect_crystal": [{"defect": "Si in place of Al, with one Al vacancy", "searched": {"PET-MAD": {"starts": 122, "forms": 25, "paths": 82}, "r²SCAN": {"forms": 12, "paths": 3, "further_tops_looked_at": 2}}, "forms": [{"form": "A", "Si": {"neighbours_A": {"Cu": [2.46, 2.46, 2.53, 2.53], "Al": [2.58, 2.8, 2.8]}, "next_atom_beyond_those_A": 3.11, "Voronoi_volume_A3": 15.4, "from_the_nearest_Al_site_A": 0.06, "Bader_charge_e": -0.72}, "emptiest_Al_site_before_it_was_emptied": {"neighbours_A": {"Cu": [2.56, 2.56, 2.56, 2.56], "Al": [2.7, 2.85, 2.85, 3.07, 3.07, 3.07, 3.07, 3.19, 3.19, 3.19, 3.19]}, "next_atom_beyond_those_A": 4.24, "Voronoi_volume_A3": 15.6}, "nearest_atom_to_that_site_now_A": 2.58, "Si_to_that_A": 3.14, "over_the_lowest_form_eV": {"r²SCAN": 0.0}}, {"form": "B", "Si": {"neighbours_A": {"Cu": [2.48, 2.51, 2.52, 2.52], "Al": [2.56, 2.81, 2.85, 3.12]}, "next_atom_beyond_those_A": 3.12, "Voronoi_volume_A3": 15.8, "from_the_nearest_Al_site_A": 0.05, "Bader_charge_e": -0.7}, "emptiest_Al_site_before_it_was_emptied": {"neighbours_A": {"Cu": [2.56, 2.56, 2.56, 2.56], "Al": [2.7, 2.85, 2.85, 3.07, 3.07, 3.07, 3.07, 3.19, 3.19, 3.19, 3.19]}, "next_atom_beyond_those_A": 4.24, "Voronoi_volume_A3": 15.6}, "nearest_atom_to_that_site_now_A": 2.55, "Si_to_that_A": 3.02, "over_the_lowest_form_eV": {"r²SCAN": 0.02}}, {"form": "C", "Si": {"neighbours_A": {"Cu": [2.47, 2.47, 2.54, 2.54], "Al": [2.57]}, "next_atom_beyond_those_A": 2.84, "Voronoi_volume_A3": 15.4, "from_the_nearest_Al_site_A": 0.07, "Bader_charge_e": -0.68}, "emptiest_Al_site_before_it_was_emptied": {"neighbours_A": {"Cu": [2.56, 2.56, 2.56, 2.56], "Al": [2.7, 2.85, 2.85, 3.07, 3.07, 3.07, 3.07, 3.19, 3.19, 3.19, 3.19]}, "next_atom_beyond_those_A": 4.24, "Voronoi_volume_A3": 15.6}, "nearest_atom_to_that_site_now_A": 2.57, "Si_to_that_A": 3.13, "over_the_lowest_form_eV": {"r²SCAN": 0.04}}, {"form": "D", "Si": {"neighbours_A": {"Cu": [2.48, 2.48, 2.53, 2.53], "Al": [2.58]}, "next_atom_beyond_those_A": 2.84, "Voronoi_volume_A3": 15.9, "from_the_nearest_Al_site_A": 0.05, "Bader_charge_e": -0.59}, "emptiest_Al_site_before_it_was_emptied": {"neighbours_A": {"Cu": [2.56, 2.56, 2.56, 2.56], "Al": [2.7, 2.85, 2.85, 3.07, 3.07, 3.07, 3.07, 3.19, 3.19, 3.19, 3.19]}, "next_atom_beyond_those_A": 4.24, "Voronoi_volume_A3": 15.6}, "nearest_atom_to_that_site_now_A": 2.51, "Si_to_that_A": 2.81, "over_the_lowest_form_eV": {"r²SCAN": 0.07}}], "main_hops": [{"hop": 1, "between_forms": ["one that isn't listed", "one that isn't listed"], "atoms_that_move_A": [["Al", 2.64]], "Al_at_the_top": {"neighbours_A": {"Cu": [2.33, 2.33]}, "next_atom_beyond_those_A": 2.77, "Voronoi_volume_A3": 19.0, "Bader_charge_e": 1.25}, "top_over_the_lowest_form_eV": {"r²SCAN": 0.67}}, {"hop": 2, "between_forms": ["D", "D"], "atoms_that_move_A": [["Si", 2.76]], "Si_at_the_top": {"neighbours_A": {"Cu": [2.26, 2.26], "Al": [2.57, 2.57]}, "next_atom_beyond_those_A": 3.06, "Voronoi_volume_A3": 18.5, "Bader_charge_e": -0.69}, "top_over_its_two_ends_eV": {"r²SCAN": [0.68, 0.68]}, "top_over_the_lowest_form_eV": {"r²SCAN": 0.75}}], "lowest_route_in_any_direction": {"hops_in_a_repeat": 10, "repeat_A": 4.8, "highest_hop": 2, "migration_barrier_eV": {"r²SCAN": 0.75, "PBEsol": 0.78, "RPBE": 0.7}}}], "at_the_boundary": [{"defect": "Si in place of Al, with one Al vacancy", "searched": {"PET-MAD": {"starts": 696, "forms": 323, "paths": 683}, "r²SCAN": {"forms": 20, "paths": 15, "further_tops_looked_at": 15}}, "forms": [{"form": "A", "Si": {"height_A": 0.0, "neighbours_A": {"Cu": [2.42, 2.43], "Al": [2.54, 2.54, 2.82, 2.82, 2.82, 2.83, 2.91, 2.91, 3.04, 3.04]}, "next_atom_beyond_those_A": 3.93, "Voronoi_volume_A3": 14.5, "from_the_nearest_Al_site_A": 0.12, "Bader_charge_e": -1.47}, "emptiest_Al_site_before_it_was_emptied": {"height_A": 0.0, "neighbours_A": {"Cu": [2.38, 2.38, 2.38, 2.38]}, "next_atom_beyond_those_A": 2.66, "Voronoi_volume_A3": 13.7}, "nearest_atom_to_that_site_now_A": 2.25, "Si_to_that_A": 3.19, "over_the_lowest_form_eV": {"r²SCAN": 0.0}}, {"form": "B", "Si": {"height_A": 0.0, "neighbours_A": {"Cu": [2.41, 2.41, 2.41, 2.41], "Al": [2.56, 2.62, 2.62, 2.75, 2.75]}, "next_atom_beyond_those_A": 3.45, "Voronoi_volume_A3": 13.7, "from_the_nearest_Al_site_A": 0.55, "Bader_charge_e": -1.3}, "emptiest_Al_site_before_it_was_emptied": {"height_A": 0.0, "neighbours_A": {"Cu": [2.38, 2.38, 2.38, 2.38]}, "next_atom_beyond_those_A": 2.66, "Voronoi_volume_A3": 13.7}, "nearest_atom_to_that_site_now_A": 2.25, "Si_to_that_A": 4.81, "over_the_lowest_form_eV": {"r²SCAN": 0.09}}, {"form": "C", "Si": {"height_A": 0.0, "neighbours_A": {"Cu": [2.47, 2.48], "Al": [2.57, 2.57, 2.83, 2.83, 2.86, 2.86, 2.87, 2.97, 2.98]}, "next_atom_beyond_those_A": 3.46, "Voronoi_volume_A3": 15.3, "from_the_nearest_Al_site_A": 0.02, "Bader_charge_e": -1.41}, "emptiest_Al_site_before_it_was_emptied": {"height_A": 0.0, "neighbours_A": {"Cu": [2.38, 2.38, 2.38, 2.38]}, "next_atom_beyond_those_A": 2.66, "Voronoi_volume_A3": 13.7}, "nearest_atom_to_that_site_now_A": 2.26, "Si_to_that_A": 5.71, "over_the_lowest_form_eV": {"r²SCAN": 0.1}}, {"form": "D", "Si": {"height_A": 0.24, "neighbours_A": {"Cu": [2.39, 2.4, 2.55, 2.59, 2.65, 2.65], "Al": [2.51, 2.6, 2.6]}, "next_atom_beyond_those_A": 3.56, "Voronoi_volume_A3": 15.0, "from_the_nearest_Al_site_A": 1.68, "Bader_charge_e": -0.89}, "emptiest_Al_site_before_it_was_emptied": {"height_A": 0.0, "neighbours_A": {"Cu": [2.38, 2.38, 2.38, 2.38]}, "next_atom_beyond_those_A": 2.66, "Voronoi_volume_A3": 13.7}, "nearest_atom_to_that_site_now_A": 1.76, "Si_to_that_A": 1.76, "over_the_lowest_form_eV": {"r²SCAN": 0.45}}, {"form": "E", "Si": {"height_A": 1.5, "neighbours_A": {"Cu": [2.51, 2.54, 2.54, 2.56], "Al": [2.63, 2.8, 2.86, 2.89, 3.01, 3.11]}, "next_atom_beyond_those_A": 3.19, "Voronoi_volume_A3": 15.7, "from_the_nearest_Al_site_A": 0.08, "Bader_charge_e": -0.7}, "emptiest_Al_site_before_it_was_emptied": {"height_A": 0.0, "neighbours_A": {"Cu": [2.54, 2.54], "Al": [2.64, 2.64, 2.88, 2.88, 2.88, 2.88, 2.95, 2.95, 3.07, 3.07, 3.07]}, "next_atom_beyond_those_A": 3.99, "Voronoi_volume_A3": 15.5}, "nearest_atom_to_that_site_now_A": 2.4, "Si_to_that_A": 2.86, "over_the_lowest_form_eV": {"r²SCAN": 0.71}}, {"form": "F", "Si": {"height_A": 0.02, "neighbours_A": {"Cu": [2.41, 2.48], "Al": [2.52, 2.55, 2.74, 2.82, 2.92, 2.92, 2.94, 3.03, 3.17]}, "next_atom_beyond_those_A": 3.5, "Voronoi_volume_A3": 15.9, "from_the_nearest_Al_site_A": 0.14, "Bader_charge_e": -1.36}, "emptiest_Al_site_before_it_was_emptied": {"height_A": 1.51, "neighbours_A": {"Cu": [2.58, 2.58, 2.6, 2.6], "Al": [2.85, 2.88, 2.88, 2.88, 2.88, 3.03, 3.13, 3.13, 3.24, 3.25, 3.27]}, "next_atom_beyond_those_A": 4.25, "Voronoi_volume_A3": 15.9}, "nearest_atom_to_that_site_now_A": 2.62, "Si_to_that_A": 2.78, "over_the_lowest_form_eV": {"r²SCAN": 0.72}}, {"form": "G", "Si": {"height_A": 1.66, "neighbours_A": {"Cu": [2.49, 2.49, 2.5, 2.51], "Al": [2.58, 2.83, 2.83, 3.09, 3.09, 3.09, 3.1]}, "next_atom_beyond_those_A": 3.23, "Voronoi_volume_A3": 15.3, "from_the_nearest_Al_site_A": 0.05}, "emptiest_Al_site_before_it_was_emptied": {"height_A": 0.0, "neighbours_A": {"Cu": [2.38, 2.38, 2.38, 2.38]}, "next_atom_beyond_those_A": 2.66, "Voronoi_volume_A3": 13.7}, "nearest_atom_to_that_site_now_A": 1.78, "Si_to_that_A": 5.71, "host_atoms_well_off_their_sites": 1, "over_the_lowest_form_eV": {"r²SCAN": 0.77}}, {"form": "H", "Si": {"height_A": 1.68, "neighbours_A": {"Cu": [2.45, 2.47, 2.47, 2.49], "Al": [2.58]}, "next_atom_beyond_those_A": 3.0, "Voronoi_volume_A3": 16.1, "from_the_nearest_Al_site_A": 0.08, "Bader_charge_e": -0.54}, "emptiest_Al_site_before_it_was_emptied": {"height_A": 2.25, "neighbours_A": {"Cu": [2.56, 2.56, 2.57, 2.57], "Al": [2.71, 2.88, 2.88, 2.95, 3.08, 3.08, 3.08, 3.08]}, "next_atom_beyond_those_A": 3.22, "Voronoi_volume_A3": 15.7}, "nearest_atom_to_that_site_now_A": 2.55, "Si_to_that_A": 3.02, "over_the_lowest_form_eV": {"r²SCAN": 0.94}}, {"form": "I", "Si": {"height_A": 0.0, "neighbours_A": {"Cu": [2.32, 2.32, 2.35, 2.35], "Al": [2.61, 2.7, 2.71, 2.74, 2.86]}, "next_atom_beyond_those_A": 3.21, "Voronoi_volume_A3": 14.1, "from_the_nearest_Al_site_A": 0.56, "Bader_charge_e": -0.94}, "emptiest_Al_site_before_it_was_emptied": {"height_A": 0.0, "neighbours_A": {"Cu": [2.63, 2.63, 2.67, 2.67, 2.67, 2.67], "Al": [2.99, 3.02, 3.02, 3.03, 3.03, 3.03, 3.03]}, "next_atom_beyond_those_A": 3.49, "Voronoi_volume_A3": 16.2}, "nearest_atom_to_that_site_now_A": 2.67, "Si_to_that_A": 2.67, "over_the_lowest_form_eV": {"r²SCAN": 1.12}}], "main_hops": [{"hop": 1, "between_forms": ["one that isn't listed", "one that isn't listed"], "atoms_that_move_A": [["Si", 2.73]], "Si_at_the_top": {"height_A": 0.59, "neighbours_A": {"Cu": [2.33], "Al": [2.46, 2.53, 2.59, 2.78]}, "next_atom_beyond_those_A": 3.01, "Voronoi_volume_A3": 18.2}, "top_over_the_lowest_form_eV": {"r²SCAN": 1.28}}, {"hop": 2, "between_forms": ["E", "F"], "atoms_that_move_A": [["Si", 2.75]], "Si_at_the_top": {"height_A": 0.62, "neighbours_A": {"Cu": [2.33], "Al": [2.46, 2.53, 2.57, 2.77]}, "next_atom_beyond_those_A": 3.05, "Voronoi_volume_A3": 18.3}, "top_over_its_two_ends_eV": {"r²SCAN": [0.58, 0.57]}, "top_over_the_lowest_form_eV": {"r²SCAN": 1.29}}, {"hop": 3, "between_forms": ["I", "D"], "atoms_that_move_A": [["Al", 3.09], ["Si", 1.22]], "Si_at_the_top": {"height_A": 0.01, "neighbours_A": {"Cu": [2.33, 2.33, 2.35, 2.35], "Al": [2.59, 2.62, 2.72, 2.73, 2.83]}, "next_atom_beyond_those_A": 3.19, "Voronoi_volume_A3": 13.4, "Bader_charge_e": -1.0}, "top_over_its_two_ends_eV": {"r²SCAN": [0.52, 1.19]}, "top_over_the_lowest_form_eV": {"r²SCAN": 1.64}}, {"hop": 4, "between_forms": ["one that isn't listed", "one that isn't listed"], "atoms_that_move_A": [["Al", 2.98], ["Al", 1.65]], "Al_at_the_top": {"height_A": 1.88, "neighbours_A": {"Cu": [2.33, 2.68, 3.12, 3.12], "Al": [2.59, 2.69, 2.78, 2.81, 2.86]}, "next_atom_beyond_those_A": 3.5, "Voronoi_volume_A3": 18.6}, "top_over_the_lowest_form_eV": {"r²SCAN": 1.65}}, {"hop": 5, "between_forms": ["H", "G"], "atoms_that_move_A": [["Al", 3.01], ["Al", 1.6]], "Al_at_the_top": {"height_A": 1.91, "neighbours_A": {"Cu": [2.32, 2.77, 3.04], "Al": [2.59, 2.68, 2.82, 2.84, 2.87]}, "next_atom_beyond_those_A": 3.18, "Voronoi_volume_A3": 18.8}, "top_over_its_two_ends_eV": {"r²SCAN": [0.74, 0.91]}, "top_over_the_lowest_form_eV": {"r²SCAN": 1.68}}], "lowest_route_along_[001]": {"hops_in_a_repeat": 8, "repeat_A": {"[001]": 4.8, "[1-30]": 0.0}, "highest_hop": 2, "migration_barrier_eV": {"r²SCAN": 1.29, "PBEsol": 1.36, "RPBE": 1.2}}, "lowest_route_along_[1-30]": {"hops_in_a_repeat": 18, "repeat_A": {"[001]": 2.4, "[1-30]": 9.49}, "highest_hop": 5, "migration_barrier_eV": {"r²SCAN": 1.68, "PBEsol": 1.81, "RPBE": 1.49}}}], "result": {"in the perfect crystal": {"migration_barrier_eV": {"r²SCAN": 0.75, "PBEsol": 0.78, "RPBE": 0.7}}, "along [001]": {"migration_barrier_eV": {"r²SCAN": 1.29, "PBEsol": 1.36, "RPBE": 1.2}}, "along [1-30]": {"migration_barrier_eV": {"r²SCAN": 1.68, "PBEsol": 1.81, "RPBE": 1.49}}, "segregation_energy_eV_negative_if_bound": {"r²SCAN": -1.01, "PBEsol": -1.07, "RPBE": -0.96}, "easiest_top_over_the_lowest_state_in_the_perfect_crystal_eV": {"r²SCAN": 0.28, "PBEsol": 0.29, "RPBE": 0.23}, "easiest_direction_less_the_perfect_crystal_eV": {"r²SCAN": 0.53, "PBEsol": 0.59, "RPBE": 0.49}, "agreement": "The methods agree on the sign. In r²SCAN, PBEsol and RPBE the migration barrier is higher along the boundary. They span 0.10 eV, or 17% of the largest.", "with_the_segregation_energy_counted": {"about": "That difference plus the segregation energy is the change in the activation energy of the flux that this defect carries, while it's dilute and in equilibrium with the perfect crystal. A strongly bound one soon fills its sites, and then gains less. Another defect may carry more.", "easiest_direction_less_the_perfect_crystal_eV": {"r²SCAN": -0.48, "PBEsol": -0.49, "RPBE": -0.47}, "agreement": "The methods agree on the sign. In r²SCAN, PBEsol and RPBE that flux has a lower activation energy along the boundary. They span 0.02 eV, or 4% of the largest."}, "log10_rates": {"about": "The common logarithm of (kT/h) exp(−E/kT), per second, with that migration barrier as E. The prefactor is assumed, and entropies and correlation are left out, so it may be off by a few powers of ten. It's for a defect that is already there.", "at_100_C": {"easiest direction": {"r²SCAN": -4.5, "PBEsol": -5.5, "RPBE": -3.3, "spread": 2.2}, "perfect crystal": {"r²SCAN": 2.8, "PBEsol": 2.4, "RPBE": 3.4, "spread": 1.0}}, "at_400_C": {"easiest direction": {"r²SCAN": 3.5, "PBEsol": 3.0, "RPBE": 4.2, "spread": 1.2}, "perfect crystal": {"r²SCAN": 7.5, "PBEsol": 7.3, "RPBE": 7.9, "spread": 0.6}}}}, "structures": {"of": "Si in place of Al, with one Al vacancy, at the boundary, relaxed in r²SCAN", "cell_A": [[9.5995, 0.0, 0.0], [-2.3999, 9.4891, 0.0], [0.0, 0.0, 26.7024]], "boundary_at_z_A": 13.35, "symbols": "Cu Cu Cu Cu Cu Cu Cu Cu Cu Cu Cu Cu Al Al Al Al Al Al Al Al Al Al Al Al Al Al Al Al Cu Cu Cu Cu Cu Cu Cu Cu Cu Cu Cu Cu Cu Cu Cu Cu Cu Cu Cu Cu Cu Cu Cu Cu Cu Cu Cu Cu Cu Cu Cu Cu Cu Cu Cu Cu Cu Cu Cu Cu Cu Cu Cu Cu Al Al Al Al Al Al Al Al Al Al Al Al Al Al Al Al Al Al Al Al Al Al Al Al Al Al Al Al Al Al Al Al Al Al Al Al Al Al Al Al Al Al Al Al Al Al Al Al Al Al Al Al Al Al Al Al Al Al Al Al Al Al Al Al Al Al Al Al Al Al Al Al Al Al Al Al Al Al Al Al Al Al Al Al Al Al Al Al Al Al Al Al Al Al Si", "lowest_form_A": [[1.2, 1.06, 0.0], [3.6, 1.06, 0.0], [5.97, 4.74, 1.99], [3.63, 4.74, 1.99], [3.63, 4.74, 24.72], [5.97, 4.74, 24.72], [6.0, 1.06, 0.0], [8.4, 1.06, 0.0], [10.77, 4.74, 1.99], [8.43, 4.74, 1.99], [8.43, 4.74, 24.72], [10.77, 4.74, 24.72], [4.8, 6.38, 0.0], [4.8, 3.39, 0.0], [2.4, 5.23, 0.0], [2.4, 8.3, 0.0], [4.8, 8.8, 1.51], [2.4, 2.55, 1.64], [2.4, 2.55, 25.06], [4.8, 8.8, 25.19], [9.6, 6.38, 0.0], [9.6, 3.39, 0.0], [7.2, 5.23, 0.0], [7.2, 8.3, 0.0], [9.6, 8.8, 1.51], [7.2, 2.55, 1.64], [7.2, 2.55, 25.06], [9.6, 8.8, 25.19], [5.99, 8.56, 3.81], [3.6, 8.56, 3.81], [1.2, 2.83, 5.75], [3.6, 2.83, 5.76], [3.59, 6.65, 7.66], [5.98, 6.65, 7.66], [3.59, 0.94, 9.61], [1.2, 0.93, 9.58], [3.59, 4.71, 11.5], [1.21, 4.73, 11.42], [5.98, 8.46, 13.35], [3.58, 8.45, 13.35], [1.21, 4.73, 15.28], [3.59, 4.71, 15.21], [1.2, 0.93, 17.12], [3.59, 0.94, 17.1], [5.98, 6.65, 19.04], [3.59, 6.65, 19.05], [3.6, 2.83, 20.94], [1.2, 2.83, 20.95], [3.61, 8.56, 22.89], [6.0, 8.56, 22.9], [10.79, 8.56, 3.81], [8.4, 8.56, 3.8], [6.0, 2.83, 5.76], [8.39, 2.83, 5.76], [8.39, 6.65, 7.66], [10.79, 6.65, 7.65], [8.38, 0.93, 9.58], [5.98, 0.94, 9.61], [8.35, 4.74, 11.42], [5.98, 4.72, 11.5], [10.79, 8.44, 13.35], [8.38, 8.45, 13.35], [5.98, 4.72, 15.21], [8.35, 4.74, 15.29], [5.98, 0.94, 17.1], [8.37, 0.93, 17.13], [10.79, 6.65, 19.05], [8.39, 6.66, 19.05], [8.4, 2.83, 20.95], [6.0, 2.84, 20.94], [8.4, 8.56, 22.9], [10.8, 8.56, 22.9], [4.8, 0.73, 2.25], [2.4, 6.95, 2.28], [4.8, 3.12, 3.54], [4.8, 6.3, 3.64], [2.4, 1.31, 4.09], [2.4, 4.5, 4.23], [2.39, 6.93, 5.41], [4.8, 0.59, 5.49], [4.79, 5.08, 6.04], [4.79, 8.28, 6.08], [2.4, 1.2, 7.33], [2.39, 4.4, 7.39], [2.39, 8.89, 7.92], [4.79, 2.57, 8.02], [4.79, 4.99, 9.23], [4.78, 8.18, 9.32], [2.42, 3.2, 9.8], [2.4, 6.32, 9.88], [4.78, 2.51, 11.26], [2.39, 8.73, 11.09], [4.78, 6.91, 11.75], [2.41, 0.72, 11.87], [2.65, 3.23, 13.36], [2.4, 6.11, 13.35], [2.4, 0.72, 14.84], [4.78, 6.91, 14.95], [2.39, 8.73, 15.62], [4.79, 2.51, 15.44], [2.4, 6.32, 16.83], [2.42, 3.2, 16.9], [4.78, 8.18, 17.39], [4.78, 4.99, 17.48], [4.79, 2.57, 18.69], [2.39, 8.9, 18.78], [2.39, 4.4, 19.32], [2.4, 1.2, 19.37], [4.79, 8.29, 20.62], [4.79, 5.08, 20.67], [4.8, 0.59, 21.21], [2.39, 6.94, 21.3], [2.4, 4.5, 22.47], [2.4, 1.31, 22.61], [4.8, 6.3, 23.07], [4.8, 3.12, 23.16], [2.4, 6.95, 24.42], [4.8, 0.73, 24.45], [9.6, 0.73, 2.25], [7.2, 6.95, 2.28], [9.6, 3.12, 3.53], [9.6, 6.3, 3.63], [7.2, 1.31, 4.09], [7.2, 4.5, 4.23], [7.19, 6.94, 5.41], [9.59, 0.59, 5.48], [9.59, 5.08, 6.02], [9.59, 8.29, 6.08], [7.18, 1.2, 7.33], [7.19, 4.4, 7.39], [7.18, 8.89, 7.91], [9.59, 2.56, 7.99], [9.58, 4.99, 9.18], [9.59, 8.18, 9.31], [7.15, 3.2, 9.8], [7.17, 6.34, 9.89], [9.58, 2.54, 11.04], [7.18, 8.76, 11.11], [9.58, 6.91, 11.75], [7.16, 0.73, 11.87], [6.91, 3.24, 13.35], [7.17, 6.12, 13.35], [9.58, 3.98, 13.35], [9.59, 1.19, 13.36], [7.16, 0.73, 14.84], [9.58, 6.91, 14.96], [7.18, 8.77, 15.59], [9.58, 2.54, 15.66], [7.17, 6.34, 16.82], [7.15, 3.2, 16.91], [9.59, 8.18, 17.4], [9.58, 4.99, 17.52], [9.59, 2.56, 18.71], [7.18, 8.89, 18.79], [7.2, 4.4, 19.32], [7.18, 1.2, 19.38], [9.59, 8.29, 20.62], [9.59, 5.08, 20.68], [9.6, 0.59, 21.22], [7.19, 6.94, 21.3], [7.2, 4.5, 22.47], [7.2, 1.31, 22.61], [9.6, 6.3, 23.07], [9.6, 3.12, 23.17], [7.2, 6.95, 24.42], [9.6, 0.73, 24.45], [4.78, 1.07, 13.36]], "top_of_the_easiest_route_A": [[1.2, 1.06, 0.0], [3.6, 1.06, 0.0], [5.97, 4.74, 1.99], [3.63, 4.74, 1.99], [3.63, 4.74, 24.72], [5.97, 4.74, 24.72], [6.0, 1.06, 0.0], [8.4, 1.06, 0.0], [10.77, 4.74, 1.99], [8.43, 4.74, 1.99], [8.43, 4.74, 24.72], [10.77, 4.74, 24.72], [4.8, 6.38, 0.0], [4.8, 3.39, 0.0], [2.4, 5.23, 0.0], [2.4, 8.3, 0.0], [4.8, 8.8, 1.51], [2.4, 2.55, 1.64], [2.4, 2.55, 25.06], [4.8, 8.8, 25.19], [9.6, 6.38, 0.0], [9.6, 3.39, 0.0], [7.2, 5.23, 0.0], [7.2, 8.3, 0.0], [9.6, 8.8, 1.51], [7.2, 2.55, 1.64], [7.2, 2.55, 25.06], [9.6, 8.8, 25.19], [6.0, 8.57, 3.8], [3.61, 8.57, 3.79], [1.2, 2.85, 5.74], [3.6, 2.85, 5.73], [3.59, 6.68, 7.63], [5.99, 6.67, 7.63], [3.58, 0.96, 9.51], [1.19, 0.96, 9.6], [3.55, 4.73, 11.4], [1.2, 4.76, 11.34], [5.93, 8.38, 13.36], [3.52, 8.44, 13.34], [1.19, 4.66, 15.35], [3.55, 4.68, 15.29], [1.15, 0.91, 17.13], [3.56, 0.89, 17.18], [5.97, 6.62, 19.08], [3.58, 6.62, 19.07], [3.59, 2.81, 20.96], [1.19, 2.81, 20.96], [3.6, 8.55, 22.91], [5.99, 8.56, 22.91], [10.8, 8.57, 3.79], [8.4, 8.57, 3.8], [6.0, 2.85, 5.74], [8.4, 2.85, 5.75], [8.39, 6.69, 7.64], [10.78, 6.68, 7.63], [8.39, 0.95, 9.62], [5.99, 0.92, 9.56], [8.34, 4.73, 11.34], [5.99, 4.75, 11.37], [10.72, 8.39, 13.38], [8.31, 8.36, 13.42], [5.99, 4.69, 15.31], [8.34, 4.67, 15.36], [5.98, 0.89, 17.14], [8.37, 0.93, 17.08], [10.78, 6.62, 19.08], [8.37, 6.63, 19.09], [8.39, 2.81, 20.96], [5.99, 2.81, 20.97], [8.4, 8.55, 22.91], [10.79, 8.55, 22.91], [4.8, 0.73, 2.25], [2.4, 6.95, 2.28], [4.8, 3.12, 3.52], [4.8, 6.31, 3.62], [2.4, 1.32, 4.09], [2.4, 4.51, 4.22], [2.39, 6.95, 5.39], [4.8, 0.61, 5.46], [4.79, 5.1, 6.01], [4.8, 8.3, 6.06], [2.38, 1.22, 7.3], [2.39, 4.43, 7.37], [2.39, 8.91, 7.88], [4.8, 2.57, 7.96], [4.77, 5.0, 9.15], [4.78, 8.2, 9.29], [2.37, 3.19, 9.75], [2.39, 6.39, 9.85], [4.78, 2.53, 11.02], [2.28, 8.82, 11.11], [4.74, 6.93, 11.7], [2.3, 3.3, 13.38], [2.39, 6.13, 13.36], [4.82, 4.01, 13.33], [4.56, 1.16, 13.3], [2.36, 0.47, 15.03], [4.73, 6.89, 14.99], [2.39, 8.73, 15.61], [4.77, 2.47, 15.63], [2.37, 6.32, 16.85], [2.35, 3.14, 16.96], [4.77, 8.15, 17.42], [4.76, 4.95, 17.54], [4.78, 2.53, 18.73], [2.38, 8.86, 18.82], [2.38, 4.38, 19.34], [2.37, 1.17, 19.41], [4.79, 8.27, 20.64], [4.78, 5.06, 20.7], [4.79, 0.58, 21.23], [2.39, 6.92, 21.32], [2.4, 4.48, 22.48], [2.39, 1.3, 22.62], [4.8, 6.3, 23.08], [4.8, 3.11, 23.18], [2.4, 6.94, 24.43], [4.8, 0.72, 24.46], [9.6, 0.74, 2.25], [7.2, 6.95, 2.28], [9.6, 3.12, 3.53], [9.6, 6.31, 3.62], [7.21, 1.32, 4.08], [7.2, 4.51, 4.22], [7.2, 6.94, 5.39], [9.6, 0.61, 5.48], [9.6, 5.1, 6.02], [9.6, 8.31, 6.06], [7.2, 1.22, 7.31], [7.19, 4.43, 7.35], [7.18, 8.92, 7.92], [9.59, 2.57, 8.0], [9.58, 5.02, 9.14], [9.58, 8.24, 9.28], [7.18, 3.19, 9.73], [7.16, 6.41, 9.86], [9.54, 2.5, 11.26], [7.2, 8.82, 11.19], [9.54, 6.96, 11.69], [7.18, 0.66, 11.86], [7.33, 3.09, 13.33], [7.11, 6.08, 13.36], [9.55, 4.6, 13.34], [7.15, 0.68, 14.81], [9.55, 6.91, 15.06], [7.08, 8.69, 15.6], [9.59, 2.35, 15.27], [7.16, 6.31, 16.87], [7.18, 3.15, 16.97], [9.57, 8.16, 17.47], [9.57, 4.96, 17.57], [9.57, 2.52, 18.72], [7.15, 8.87, 18.79], [7.18, 4.39, 19.35], [7.18, 1.18, 19.39], [9.59, 8.26, 20.65], [9.58, 5.05, 20.7], [9.59, 0.57, 21.22], [7.18, 6.92, 21.32], [7.2, 4.48, 22.48], [7.19, 1.3, 22.62], [9.6, 6.29, 23.08], [9.6, 3.11, 23.18], [7.2, 6.95, 24.43], [9.6, 0.72, 24.45], [1.48, 1.07, 12.73]]}, "run_times": ["search for forms and paths on the learned potential PET-MAD (167 atoms): 6,044 s on 16 vCPUs (AMD EPYC).", "r²SCAN relaxations of forms, paths and saddles in the DFT code, 15 runs (167 atoms): 11 to 117 s each on one H100.", "force constants on the learned potential PET-MAD, from which DFT's optimiser starts, 13 runs (167 atoms): 44 to 264 s each on 8 vCPUs (AMD EPYC, Intel Xeon).", "search for forms and paths on the learned potential PET-MAD, 12 runs (95 to 167 atoms): 2 to 1,032 s each on 8 vCPUs (AMD EPYC, Intel Xeon).", "r²SCAN single point, with a search for lower electronic states, in the DFT code, 15 runs (167 to 168 atoms): 29 to 40 s each on one H100.", "PBEsol stresses of the perfect crystal, for its lattice, in the DFT code (6 atoms): 51 s on 16 vCPUs (AMD EPYC).", "PBEsol single point, with a search for lower electronic states, in the DFT code, 6 runs (167 to 168 atoms): 17 to 24 s each on one H100.", "RPBE stresses of the perfect crystal, for its lattice, in the DFT code (6 atoms): 49 s on 16 vCPUs (AMD EPYC).", "RPBE single point, with a search for lower electronic states, in the DFT code, 6 runs (167 to 168 atoms): 19 to 27 s each on one H100.", "r²SCAN relaxations of forms, paths and saddles in the DFT code, 11 runs (95 atoms): 62 to 311 s each on 8 vCPUs (AMD EPYC, AMD EPYC 9755, Intel Xeon).", "r²SCAN single point, with a search for lower electronic states, in the DFT code, 7 runs (95 to 96 atoms): 247 to 756 s each on 8 vCPUs (AMD EPYC, AMD EPYC 9755, Intel Xeon).", "PBEsol single point, with a search for lower electronic states, in the DFT code, 4 runs (95 to 96 atoms): 120 to 312 s each on 8 vCPUs (AMD EPYC, AMD EPYC 9755, Intel Xeon).", "RPBE single point, with a search for lower electronic states, in the DFT code, 4 runs (95 to 96 atoms): 93 to 191 s each on 8 vCPUs (AMD EPYC, AMD EPYC 9755)."]}